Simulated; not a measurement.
{"reaction": "Cu(P(CH3)3)(acac) + NH2 → Cu(CH3C(O)CHC(CH2)O)(P(CH3)3) + NH3", "what": "Abstraction in the gas: NH2 takes H from C.", "abbreviations": {"acac": "acetylacetonate, C5H7O2"}, "about": "One reaction of two uncharged molecules in the gas. The first is a precursor for atomic layer or chemical vapour deposition, a fragment of one or the product of its earlier exchanges, and the other a co-reactant, etchant, by-product or radical that it may meet. Such reactions run where doses overlap, and are only analogues of those on a surface. The reaction was listed by rule, so the same pair may react faster in another way, and its molecules may never have been made. Each is taken as a monomer, though some, such as BH3 and many of Al's, dimerise. Formulas show which atoms are joined, and no multiple bonds.", "method": {"program": "PySCF 2.15.1, in Gaussian basis sets with density fitting. Elements beyond Kr have scalar-relativistic core potentials, and lighter ones no relativity.", "search": "The learned potential OrbMol-v2 searched each molecule's shapes, conformers and spins. It sought the path from random guesses with the bonds half made, and by drawing the free molecules together, and followed each saddle down on both sides. Isomers of one complex are taken to interconvert freely.", "structures": "The lowest few forms of each molecule and the lowest path's saddles were relaxed in ωB97X-D3(BJ), in def2-TZVP with def2-SVP on C and H. So were that path's intermediates, and the reactants' complex and the deepest one where the potential binds them by over 34 kJ/mol, in one whole spin. That functional also gave the harmonic vibrations (by finite differences), the dipoles, the Mayer bond orders and the Hirshfeld charges, whose free atoms are spherical, spin-restricted Hartree–Fock ones.", "energies": "Single points on those structures in def2-TZVPD, with no counterpoise correction. ωB97M-V is the main method, and each molecule has the spin that is lowest in it. Open shells are unrestricted, and so is a singlet saddle, pair's complex or molecule with a partly filled d shell, where ωB97X-D3(BJ) finds that lower. Those states were tested for stability only in that functional, from which the others start. The d⁰ molecules of Cr, Ru and Os were tested too, unless a doubt says otherwise, but are taken as open shells only where all four functionals prefer that by 8 kJ/mol or more, since exact exchange favours it. Other singlet molecules are restricted and untested. r²SCAN has no exact exchange, and usually puts barriers too low. Spin–orbit coupling is left out, but for the levels of free O, OH and halogen atoms, which are from separate first-order PBE0 runs in our DFT code.", "thermal_terms": "Ideal gases at 1 bar, of rigid rotors with unscaled harmonic vibrations, each in one conformer. The entropy of modes under about 100 cm⁻¹ is damped by Grimme's formula. All the methods share these terms.", "rates": "Transition-state theory from the free reactants over each saddle, with Eckart's tunnelling. That is in series with their meeting, as hard spheres 5 Å across, and with the products' parting, by detailed balance with such a meeting (or for a single product, with its falling apart at kT/h). They're forward rates, in the limit of high pressure, with any complex in a steady state. An error of 10 kJ/mol changes one eightfold at 300 °C. The shared entropies' error can be tenfold too, and isn't in the spread."}, "known_errors": ["Against measurements on small molecules, ωB97M-V missed three of our five marks. Its reaction enthalpies are off by 7 kJ/mol on average (8%) in 27 cases with no transition metal, which passed, and by 20 (24%) in 14 with one, which missed. Its 16 rates of abstraction are off threefold on average, which passed. Its 12 other rates are off twentyfold, and their changes between like cases by 106%, which missed. The worst are its only two of transition metals: Ti(NMe2)4 with NH3 is ten million times too slow, for no known reason, and Fe(CO)4 with H2, which changes spin, 20,000 times too fast. Its 20 activation energies are off by 7 kJ/mol (42%), which missed. In that order CCSD(T), which lacks that Ti case, is off by 6%, 16%, elevenfold, eightfold and 21%. Four more cases have no calculated rate. Nearly all the rates are of silanes and germanes, and none is of Mo, W, Ru, Rh or Ir, nor of an exchange between centres, a silylation, an addition to an oxo or a transfer of O.", "In 47 random cases with a rate, most of them small, a separate search from other random starts gave one over ten times higher in 1 (2%), by 300,000 times, and over ten times lower in 2.", "DFT refines only the potential's lowest saddle for a stage, unless that fails. "], "molecules": {"Cu(P(CH3)3)(acac)": {"spin": "singlet", "reacting_bonds": ["C–H 1.10 Å, order 0.96"], "charges_e": ["Cu +0.29", "C -0.12"], "dipole_D": 3.92, "symmetry_number": 1}, "NH2": {"spin": "doublet", "dipole_D": 1.95, "symmetry_number": 2}, "Cu(CH3C(O)CHC(CH2)O)(P(CH3)3)": {"spin": "doublet", "charges_e": ["Cu +0.28"], "dipole_D": 3.6, "symmetry_number": 1}, "NH3": {"spin": "singlet", "reacting_bonds": ["N–H 1.01 Å, order 1.00"], "charges_e": ["N -0.33"], "dipole_D": 1.7, "symmetry_number": 3}}, "reaction_enthalpy_at_298_K_kJ_mol": {"ωB97M-V": -50.9, "PW6B95-D3(BJ)": -56.0, "PBE0-D3(BJ)": -54.9, "r²SCAN-D4": -58.6, "range": "7.7 kJ/mol, 14% of their mean size", "signs": "agree"}, "of_which_zero_point_kJ_mol": 4.8, "reaction_entropy_at_298_K_J_mol_K": 0.0, "ωB97M-V_reaction_free_energy_at_1_bar_kJ_mol": {"100 °C": -51.0, "200 °C": -51.4, "300 °C": -51.8, "400 °C": -52.3}, "paths": [{"whole_spin": "doublet", "tries": 224, "path": "The lowest found. A lower one may exist.", "stages": [{"saddle_between": "the reactants' complex and the products' complex, by descents on the potential, whose saddle is like this one", "imaginary_mode_cm-1": "1770i", "enthalpy_over_the_free_reactants_at_298_K_kJ_mol": {"ωB97M-V": 27.2, "PW6B95-D3(BJ)": 17.7, "PBE0-D3(BJ)": 9.8, "r²SCAN-D4": 1.6, "range": "25.6 kJ/mol, 182% of their mean size", "signs": "too near zero to tell"}, "of_which_zero_point_kJ_mol": -1.7, "entropy_at_298_K_J_mol_K": -138.6, "parting": ["C–H 1.28 Å, order 0.59"], "forming": ["N–H 1.31 Å, order 0.48"], "charge_on_the_first_reactants_atoms_e": 0.04, "spin_on_them": 0.44, "structure_Å": "Cu 0.00 0.00 0.00; C -1.00 -3.58 -2.11; H -1.37 -4.17 -1.26; H -1.88 -3.19 -2.65; H -0.42 -4.23 -2.78; C -0.19 -2.41 -1.58; O -0.82 -1.62 -0.81; C 1.16 -2.28 -1.97; H 1.55 -3.04 -2.65; C 2.05 -1.27 -1.57; C 3.47 -1.36 -2.04; H 3.95 -0.38 -2.16; H 4.13 -1.86 -1.06; H 3.65 -2.05 -2.87; O 1.79 -0.30 -0.79; C -2.62 1.88 1.00; H -2.77 2.22 -0.03; H -2.99 2.65 1.70; H -3.20 0.96 1.15; P -0.85 1.52 1.27; C -0.10 3.18 1.18; H 0.97 3.11 1.44; H -0.59 3.89 1.86; H -0.17 3.56 0.15; C -0.79 1.16 3.06; H -1.25 1.97 3.64; H -1.32 0.22 3.26; H 0.26 1.04 3.37; N 4.52 -2.35 0.09; H 4.10 -1.62 0.69; H 3.85 -3.12 0.16"}], "lowest_complexes_found": [{"what": "the reactants' complex", "enthalpy_over_the_free_reactants_at_298_K_kJ_mol": {"ωB97M-V": -105.8, "PW6B95-D3(BJ)": -109.5, "PBE0-D3(BJ)": -109.6, "r²SCAN-D4": -117.0, "range": "11.2 kJ/mol, 10% of their mean size", "signs": "agree"}, "entropy_at_298_K_J_mol_K": -154.4, "parting": ["C–H 1.10 Å, order 0.96"], "forming": ["N–H 5.00 Å, order 0.00"], "other_bonds_between_the_two": ["Cu–N 1.89 Å, order 0.87"], "charge_on_the_first_reactants_atoms_e": 0.35, "spin_on_them": 0.78}]}], "rates": {"°C": [100, 200, 300, 400], "log10_rate_constant_cm3_per_molecule_and_s": {"ωB97M-V": [-16.6, -16.0, -15.6, -15.2], "PW6B95-D3(BJ)": [-15.4, -15.0, -14.7, -14.5], "PBE0-D3(BJ)": [-14.5, -14.2, -14.1, -13.9], "r²SCAN-D4": [-13.6, -13.5, -13.4, -13.3], "range": [3.0, 2.5, 2.2, 1.9]}, "ωB97M-V_log10_chance_per_collision": [-7.4, -6.8, -6.4, -6.1], "ωB97M-V_limited_at_300_°C_by": "a saddle", "ωB97M-V_tunnelling_factor_at_the_highest_saddle": [8.0, 3.5, 2.4, 1.9]}, "run_times": ["search over shapes, conformers and spins, with the learned potential OrbMol-v2, 2 runs (27 to 28 atoms): 67 to 76 s each on 16 vCPUs (AMD EPYC).", "ωB97X-D3(BJ) relaxations and vibrations, and single points in four functionals, in PySCF, 2 runs (27 to 28 atoms): 3,054 to 4,859 s each on 16 vCPUs (AMD EPYC).", "search over shapes, conformers and spins, with the learned potential OrbMol-v2, 2 runs (3 to 4 atoms): 9 to 12 s each on 4 vCPUs (AMD EPYC).", "ωB97X-D3(BJ) relaxations and vibrations, and single points in four functionals, in PySCF, 2 runs (3 to 4 atoms): 12 to 16 s each on 4 vCPUs (AMD EPYC).", "search for a reaction's path, with the learned potential OrbMol-v2, 2 runs (31 atoms): 613 to 1,177 s each on 16 vCPUs (AMD EPYC, Intel Xeon).", "ωB97X-D3(BJ) saddle search and vibrations, and single points in four functionals, in PySCF (31 atoms): 7,743 s on 16 vCPUs (AMD EPYC).", "ωB97X-D3(BJ) relaxation of a complex, its vibrations, and single points in four functionals, in PySCF (31 atoms): 6,637 s on 16 vCPUs (AMD EPYC)."]}